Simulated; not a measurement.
{"material": "amorphous Si₃₉Y₃₄Al₂₇ oxynitride with 39% N", "family": "silicate, aluminate and oxynitride glasses", "design": {"Al": 27, "Mg": 0, "Sr": 0, "La": 0, "Y": 34, "Sc": 0, "Ta": 0, "Ti": 0, "nitrogen": 39}, "nominal_atomic_percent": {"Si": 16.13, "Y": 14.06, "Al": 11.16, "O": 35.78, "N": 22.87}, "method": "One small cell of this glass, which a learned potential quenched from the melt. r²SCAN in the DFT code relaxed the atoms without spin, in a cell whose volume the potential had set, and HSE06 was run on the result. A gap lies between a cell's highest filled and lowest empty levels at Γ, so tail and defect states count. The formation energy is from the elements' crystals and O₂ and N₂ molecules, with no correction. The quench is many orders of magnitude faster than any real melt's, and the glass has no hydrogen or pores, so a deposited film may be denser or lighter. This composition may crystallise, unmix or lose nitrogen when it is really melted.", "check_against_measurements": "None of these values has been checked against measurements.", "atoms_in_the_cell": {"Al": 9, "N": 18, "O": 29, "Si": 13, "Y": 11}, "shows_crystalline_order": false, "formation_energy_ev_per_atom": -2.523, "r2scan_gap_ev": 2.884, "hse06_gap_ev": 3.743, "relaxation": {"converged": true, "steps": 7, "energy_change_ev": -0.12, "largest_force_left_ev_per_angstrom": 0.018}, "structure_from_the_learned_potential": {"cubic_cell_side_angstrom": 10.032, "positions_angstrom": {"Al": [[6.168, 4.835, 4.192], [6.831, 0.787, 6.137], [3.816, 8.73, 2.493], [10.032, 7.117, 6.93], [7.232, 2.212, 3.465], [3.644, 5.517, 7.544], [3.371, 0.42, 0.236], [1.304, 6.657, 9.266], [8.97, 4.024, 5.876]], "N": [[1.653, 4.047, 4.189], [8.127, 7.423, 1.495], [7.653, 5.525, 3.358], [6.732, 5.93, 5.644], [3.007, 5.905, 9.33], [6.54, 2.419, 9.271], [7.812, 4.219, 7.402], [8.225, 8.147, 4.501], [3.431, 4.38, 1.804], [7.487, 9.63, 9.541], [6.634, 7.014, 8.317], [9.511, 5.786, 5.581], [0.929, 8.099, 5.447], [6.196, 9.313, 6.896], [10.015, 9.12, 2.732], [5.68, 5.84, 1.417], [5.314, 4.612, 7.788], [0.302, 2.935, 6.468]], "O": [[4.576, 5.59, 4.006], [0.823, 0.513, 7.444], [7.28, 1.474, 1.703], [9.152, 1.714, 9.793], [1.347, 8.0, 8.118], [2.598, 9.872, 3.096], [1.623, 0.151, 0.667], [3.692, 7.044, 6.56], [0.388, 6.315, 2.74], [0.134, 5.809, 8.269], [8.189, 4.637, 0.914], [5.853, 2.238, 6.631], [0.977, 1.835, 2.569], [3.419, 0.427, 8.509], [6.937, 0.772, 4.364], [4.07, 1.546, 1.417], [3.377, 3.229, 9.482], [8.472, 3.165, 4.312], [8.831, 8.328, 7.6], [4.183, 8.951, 0.78], [2.777, 2.006, 5.573], [2.655, 4.288, 6.764], [1.06, 4.327, 0.488], [3.228, 7.048, 2.507], [5.281, 8.686, 3.423], [0.585, 7.665, 0.484], [5.807, 3.263, 3.371], [8.321, 1.293, 6.915], [9.878, 0.481, 4.988]], "Si": [[8.201, 6.447, 4.711], [9.853, 1.29, 6.425], [7.248, 8.643, 8.077], [1.202, 0.254, 2.271], [7.574, 1.246, 9.981], [9.781, 8.918, 4.534], [6.464, 3.246, 7.805], [7.433, 5.898, 1.718], [1.769, 3.36, 5.707], [9.775, 7.546, 1.874], [4.247, 5.731, 2.397], [6.695, 5.624, 7.339], [2.685, 4.455, 0.267]], "Y": [[2.473, 9.177, 6.813], [9.354, 3.911, 9.146], [5.377, 3.225, 0.986], [5.536, 7.828, 5.429], [4.966, 7.205, 9.769], [3.051, 2.402, 3.253], [9.983, 4.021, 2.661], [3.797, 2.341, 7.565], [9.94, 9.587, 9.206], [7.276, 9.251, 2.623], [1.859, 6.274, 4.415]]}}, "structure_relaxed_by_dft": {"cubic_cell_side_angstrom": 10.032, "positions_angstrom": {"Al": [[6.161, 4.827, 4.197], [6.857, 0.812, 6.135], [3.829, 8.716, 2.493], [10.002, 7.107, 6.925], [7.223, 2.2, 3.461], [3.633, 5.502, 7.553], [3.407, 0.424, 0.228], [1.303, 6.658, 9.274], [8.968, 4.026, 5.882]], "N": [[1.629, 4.04, 4.164], [8.12, 7.434, 1.511], [7.634, 5.522, 3.351], [6.73, 5.916, 5.655], [2.993, 5.886, 9.33], [6.524, 2.396, 9.261], [7.817, 4.23, 7.413], [8.227, 8.139, 4.5], [3.441, 4.37, 1.786], [7.529, 9.642, 9.539], [6.629, 7.036, 8.291], [9.516, 5.781, 5.558], [0.931, 8.088, 5.445], [6.24, 9.344, 6.903], [0.018, 9.105, 2.729], [5.657, 5.872, 1.406], [5.312, 4.621, 7.822], [0.312, 2.929, 6.459]], "O": [[4.568, 5.57, 4.001], [0.829, 0.51, 7.433], [7.276, 1.486, 1.7], [9.145, 1.734, 9.819], [1.356, 8.007, 8.143], [2.642, 9.893, 3.088], [1.659, 0.146, 0.673], [3.713, 7.063, 6.627], [0.36, 6.287, 2.721], [0.134, 5.819, 8.263], [8.129, 4.642, 0.909], [5.867, 2.275, 6.604], [0.998, 1.819, 2.573], [3.466, 0.405, 8.496], [6.928, 0.767, 4.364], [4.107, 1.558, 1.405], [3.32, 3.206, 9.455], [8.468, 3.16, 4.296], [8.843, 8.342, 7.612], [4.214, 8.947, 0.785], [2.79, 2.022, 5.57], [2.65, 4.315, 6.72], [1.042, 4.336, 0.501], [3.211, 7.046, 2.52], [5.271, 8.657, 3.455], [0.578, 7.654, 0.489], [5.803, 3.256, 3.368], [8.332, 1.307, 6.928], [9.856, 0.472, 4.993]], "Si": [[8.194, 6.438, 4.702], [9.857, 1.29, 6.42], [7.271, 8.661, 8.092], [1.238, 0.24, 2.269], [7.578, 1.25, 9.985], [9.779, 8.917, 4.533], [6.47, 3.248, 7.814], [7.404, 5.922, 1.72], [1.763, 3.359, 5.687], [9.766, 7.547, 1.87], [4.231, 5.737, 2.402], [6.691, 5.623, 7.356], [2.667, 4.438, 0.261]], "Y": [[2.457, 9.136, 6.825], [9.331, 3.936, 9.17], [5.407, 3.26, 0.978], [5.564, 7.831, 5.49], [4.953, 7.183, 9.738], [3.078, 2.431, 3.232], [9.953, 4.007, 2.666], [3.801, 2.318, 7.567], [9.956, 9.596, 9.214], [7.238, 9.227, 2.626], [1.799, 6.27, 4.377]]}}, "run_times": ["a learned potential's quench at 7 K/ps in LAMMPS, 4 melts to a run, 4 runs (399 atoms): 3,060 to 6,453 s each on 4 vCPUs (AMD EPYC).", "a learned potential's quench of 6 small cells in LAMMPS (80 atoms): 383 s on 4 vCPUs (AMD EPYC).", "r²SCAN relaxation, 6 runs (80 to 82 atoms): 34 to 59 s each on 16 vCPUs (Intel Xeon).", "r²SCAN single point, 6 runs (80 to 82 atoms): 6 to 14 s each on 16 vCPUs (AMD EPYC, Intel Xeon).", "HSE06 single point, 6 runs (80 to 82 atoms): 20 to 33 s each on 16 vCPUs (Intel Xeon)."]}